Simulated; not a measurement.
{"series": "Substitutional Pt at the 1/2⟨111⟩ 71° mixed dislocation in bcc elements", "what_changes": "the host", "about": "These values are gathered from the members' own records, and the series may have further members that aren't given here. A pair of members is compared in the methods that have both. The methods disagree on it if two put it in opposite orders, each by more than any stated margin, and it's otherwise too close to tell if one is within that margin. Signs are counted likewise. A percentage is null where the mean size is within the margin. Agreement between methods doesn't show that they're right.", "quantities": [{"quantity": "the binding energy at the best place found, in eV (positive for attraction)", "methods_and_checks": ["Plane-wave PAW DFT, on periodic arrays of dislocations 1 to 4 nm apart. PBEsol relaxed the structures, or RPBE those of Fe, Co and Ni, and the other methods are single points. This kind of calculation narrowly missed its check against measurements. r²SCAN gave 9 of 13 bindings within a factor of 1.5 (median error 18%), while H in Al, N in Fe, O in Ta and Ag in Al were 36 to 70% too weak. Differences between like cases had 13 of 16 signs right, but a median error of 53%, where 50% was allowed. That covers only the hosts Al, Fe, Ni, Cu, Ag, Ta and W."], "members": [{"member": "Nb", "PBEsol": 0.03, "r²SCAN": 0.05, "RPBE": 0.09}, {"member": "Mo", "PBEsol": 0.87, "r²SCAN": 0.86, "RPBE": 0.86}, {"member": "W", "PBEsol": 1.3, "r²SCAN": 1.3, "RPBE": 1.26}], "agreement": {"margin": 0.03, "all methods": {"on_each_member's_sign": {"agree": 2, "disagree": 0, "too_close_to_tell": 1}, "on_each_pair's_order": {"agree": 3, "disagree": 0}}, "r²SCAN against PBEsol": {"on_each_member's_sign": {"agree": 2, "disagree": 0, "too_close_to_tell": 1}, "on_each_pair's_order": {"agree": 3, "disagree": 0}, "mean_difference": 0.00333, "mean_absolute_difference_as_percent_of_the_mean_size": 1.4, "mean_absolute_difference_in_changes_between_members_as_percent_of_their_mean_size": 2.4}, "RPBE against PBEsol": {"on_each_member's_sign": {"agree": 2, "disagree": 0, "too_close_to_tell": 1}, "on_each_pair's_order": {"agree": 3, "disagree": 0}, "mean_difference": 0.00333, "mean_absolute_difference_as_percent_of_the_mean_size": 5.0, "mean_absolute_difference_in_changes_between_members_as_percent_of_their_mean_size": 7.9}}}]}